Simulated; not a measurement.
{"series": "The (111) films of Pt (fcc), with H on the upper face", "what_changes": "the thickness", "about": "These values are gathered from the members' own records, and the series may have further members that aren't given here. A pair of members is compared in the methods that have both. The methods disagree on it if two put it in opposite orders, each by more than any stated margin, and it's otherwise too close to tell if one is within that margin. Signs are counted likewise. A percentage is null where the mean size is within the margin. Agreement between methods doesn't show that they're right.", "quantities": [{"quantity": "the ballistic conductance per area along [10-1], in 1/(fΩ m²)", "methods_and_checks": ["Plane-wave DFT in VASP, for perfect, free-standing cuts through the crystal, relaxed in PBEsol, and scaled to each other method's lattice. The cover has one atom in every 2 repeats of the bare film, or 7.5 per nm². It's perfectly ordered, so it changes the bands but scatters nothing. Its atoms lie 2.8 Å apart, in rows that are 4.8 Å apart and run at 60° to [10-1] and 30° to [1-21]. PBEsol+SOC has spin–orbit coupling. Sizes are nominal. The ballistic conductance counts the open channels at 300 K, and isn't a resistivity. It hasn't been checked against measurements."], "members": [{"member": "0.68 nm, of Pt6H", "PBEsol": 1.51, "r²SCAN": 1.41, "RPBE": 1.41, "PBEsol+SOC": 1.29}, {"member": "1.13 nm, of Pt10H", "PBEsol": 1.71, "r²SCAN": 1.62, "RPBE": 1.59, "PBEsol+SOC": 1.34}], "agreement": {"margin": 0.06, "all methods": {"on_each_member's_sign": {"agree": 2, "disagree": 0}, "on_each_pair's_order": {"agree": 0, "disagree": 0, "too_close_to_tell": 1}}, "r²SCAN against PBEsol": {"on_each_member's_sign": {"agree": 2, "disagree": 0}, "on_each_pair's_order": {"agree": 1, "disagree": 0}, "mean_difference": -0.095, "mean_absolute_difference_as_percent_of_the_mean_size": 5.9, "mean_absolute_difference_in_changes_between_members_as_percent_of_their_mean_size": 5.0}, "RPBE against PBEsol": {"on_each_member's_sign": {"agree": 2, "disagree": 0}, "on_each_pair's_order": {"agree": 1, "disagree": 0}, "mean_difference": -0.11, "mean_absolute_difference_as_percent_of_the_mean_size": 6.8, "mean_absolute_difference_in_changes_between_members_as_percent_of_their_mean_size": 10.0}, "PBEsol+SOC against PBEsol": {"on_each_member's_sign": {"agree": 2, "disagree": 0}, "on_each_pair's_order": {"agree": 0, "disagree": 0, "too_close_to_tell": 1}, "mean_difference": -0.295, "mean_absolute_difference_as_percent_of_the_mean_size": 18.3, "mean_absolute_difference_in_changes_between_members_as_percent_of_their_mean_size": 75.0}}}, {"quantity": "the ballistic conductance per area along [1-21], in 1/(fΩ m²)", "methods_and_checks": ["Plane-wave DFT in VASP, for perfect, free-standing cuts through the crystal, relaxed in PBEsol, and scaled to each other method's lattice. The cover has one atom in every 2 repeats of the bare film, or 7.5 per nm². It's perfectly ordered, so it changes the bands but scatters nothing. Its atoms lie 2.8 Å apart, in rows that are 4.8 Å apart and run at 60° to [10-1] and 30° to [1-21]. PBEsol+SOC has spin–orbit coupling. Sizes are nominal. The ballistic conductance counts the open channels at 300 K, and isn't a resistivity. It hasn't been checked against measurements."], "members": [{"member": "0.68 nm, of Pt6H", "PBEsol": 1.57, "r²SCAN": 1.49, "RPBE": 1.49, "PBEsol+SOC": 1.39}, {"member": "1.13 nm, of Pt10H", "PBEsol": 1.73, "r²SCAN": 1.63, "RPBE": 1.6, "PBEsol+SOC": 1.41}], "agreement": {"margin": 0.06, "all methods": {"on_each_member's_sign": {"agree": 2, "disagree": 0}, "on_each_pair's_order": {"agree": 0, "disagree": 0, "too_close_to_tell": 1}}, "r²SCAN against PBEsol": {"on_each_member's_sign": {"agree": 2, "disagree": 0}, "on_each_pair's_order": {"agree": 1, "disagree": 0}, "mean_difference": -0.09, "mean_absolute_difference_as_percent_of_the_mean_size": 5.5, "mean_absolute_difference_in_changes_between_members_as_percent_of_their_mean_size": 12.5}, "RPBE against PBEsol": {"on_each_member's_sign": {"agree": 2, "disagree": 0}, "on_each_pair's_order": {"agree": 1, "disagree": 0}, "mean_difference": -0.105, "mean_absolute_difference_as_percent_of_the_mean_size": 6.4, "mean_absolute_difference_in_changes_between_members_as_percent_of_their_mean_size": 31.2}, "PBEsol+SOC against PBEsol": {"on_each_member's_sign": {"agree": 2, "disagree": 0}, "on_each_pair's_order": {"agree": 0, "disagree": 0, "too_close_to_tell": 1}, "mean_difference": -0.25, "mean_absolute_difference_as_percent_of_the_mean_size": 15.2, "mean_absolute_difference_in_changes_between_members_as_percent_of_their_mean_size": 87.5}}}, {"quantity": "the adsorption energy over half a molecule, in eV", "methods_and_checks": ["Plane-wave DFT in VASP, for perfect, free-standing cuts through the crystal, relaxed in PBEsol, and scaled to each other method's lattice. The cover has one atom in every 2 repeats of the bare film, or 7.5 per nm². It's perfectly ordered, so it changes the bands but scatters nothing. Its atoms lie 2.8 Å apart, in rows that are 4.8 Å apart and run at 60° to [10-1] and 30° to [1-21]. PBEsol+SOC has spin–orbit coupling. Sizes are nominal. The ballistic conductance counts the open channels at 300 K, and isn't a resistivity. It hasn't been checked against measurements."], "members": [{"member": "0.68 nm, of Pt6H", "PBEsol": -0.68, "r²SCAN": -0.55, "RPBE": -0.34}, {"member": "1.13 nm, of Pt10H", "PBEsol": -0.65, "r²SCAN": -0.51, "RPBE": -0.3}], "agreement": {"margin": 0.03, "all methods": {"on_each_member's_sign": {"agree": 2, "disagree": 0}, "on_each_pair's_order": {"agree": 0, "disagree": 0, "too_close_to_tell": 1}}, "r²SCAN against PBEsol": {"on_each_member's_sign": {"agree": 2, "disagree": 0}, "on_each_pair's_order": {"agree": 0, "disagree": 0, "too_close_to_tell": 1}, "mean_difference": 0.135, "mean_absolute_difference_as_percent_of_the_mean_size": 20.3, "mean_absolute_difference_in_changes_between_members_as_percent_of_their_mean_size": 33.3}, "RPBE against PBEsol": {"on_each_member's_sign": {"agree": 2, "disagree": 0}, "on_each_pair's_order": {"agree": 0, "disagree": 0, "too_close_to_tell": 1}, "mean_difference": 0.345, "mean_absolute_difference_as_percent_of_the_mean_size": 51.9, "mean_absolute_difference_in_changes_between_members_as_percent_of_their_mean_size": 33.3}}}]}